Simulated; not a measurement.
{"series": "Adsorption of the hydrides of C, N, O and F on 4H-SiC(000-1), with one H on each top C atom, beyond DFT", "what_changes": "the element", "about": "These values are gathered from the members' own records, and the series may have further members that aren't given here. A pair of members is compared in the methods that have both. The methods disagree on it if two put it in opposite orders, each by more than any stated margin, and it's otherwise too close to tell if one is within that margin. Signs are counted likewise. A percentage is null where the mean size is within the margin. Agreement between methods doesn't show that they're right.", "quantities": [{"quantity": "adsorption energy, in eV", "methods_and_checks": ["Plane-wave PAW DFT, with one adsorbate in a periodic slab's cell. A learned potential proposed the poses, r²SCAN+rVV10 relaxed the best, and the other functionals took its lowest structure, which they relaxed again on metals and left as it was elsewhere, so another form may be lower in them. Each value is for the lowest structure found in which the adsorbate stays whole, counted from the clean slab and the free adsorbate, and is negative for binding. A member that reacted in every start, or in effect in its lowest structure, is missing. Reactions weren't searched for and no barrier was calculated, so a member with no remark on a lower product may be only metastable too. Members can also differ in their cell, as each one's coverage shows, and unlike surfaces in their slab's thickness and in how fully they're ended. The methods beyond DFT are single points on r²SCAN+rVV10's structures. The RPA takes the whole slab and PBEsol's orbitals, and rSE adds renormalised single excitations. A CCSD(T)-corrected value is RPA+rSE's on the slab, or failing that r²SCAN+rVV10's, plus CCSD(T)'s difference from it on a capped cluster."], "members": [{"member": "NH3", "note": "1.0 per nm²; no bond to the surface; in r²SCAN+rVV10 its class is unchecked against measurements; in CCSD(T) its class is unchecked against measurements", "CCSD(T)-corrected": -0.11, "RPA+rSE": -0.13, "RPA": -0.08, "r²SCAN+rVV10": -0.14, "rev-vdW-DF2": -0.13, "RPBE-D3": -0.17, "HSE06-D3": -0.16, "ωB97M-V": -0.15}, {"member": "H2O", "note": "1.0 per nm²; no bond to the surface; in r²SCAN+rVV10 its class is unchecked against measurements; in CCSD(T) its class is unchecked against measurements", "CCSD(T)-corrected": -0.12, "RPA+rSE": -0.14, "RPA": -0.08, "r²SCAN+rVV10": -0.16, "rev-vdW-DF2": -0.13, "RPBE-D3": -0.17, "HSE06-D3": -0.16, "ωB97M-V": -0.15}, {"member": "HF", "note": "1.0 per nm²; no bond to the surface; in r²SCAN+rVV10 its class is unchecked against measurements; in CCSD(T) its class is unchecked against measurements", "CCSD(T)-corrected": -0.13, "RPA+rSE": -0.17, "RPA": -0.09, "r²SCAN+rVV10": -0.2, "rev-vdW-DF2": -0.15, "RPBE-D3": -0.19, "HSE06-D3": -0.18, "ωB97M-V": -0.17}], "agreement": {"margin": 0.05, "all methods": {"on_each_member's_sign": {"agree": 3, "disagree": 0}, "on_each_pair's_order": {"agree": 0, "disagree": 0, "too_close_to_tell": 3}}, "RPA+rSE against CCSD(T)-corrected": {"on_each_member's_sign": {"agree": 3, "disagree": 0}, "on_each_pair's_order": {"agree": 0, "disagree": 0, "too_close_to_tell": 3}, "mean_difference": -0.0267, "mean_absolute_difference_as_percent_of_the_mean_size": 22.2, "mean_absolute_difference_in_changes_between_members_as_percent_of_their_mean_size": null}, "RPA against CCSD(T)-corrected": {"on_each_member's_sign": {"agree": 3, "disagree": 0}, "on_each_pair's_order": {"agree": 0, "disagree": 0, "too_close_to_tell": 3}, "mean_difference": 0.0367, "mean_absolute_difference_as_percent_of_the_mean_size": 30.6, "mean_absolute_difference_in_changes_between_members_as_percent_of_their_mean_size": null}, "r²SCAN+rVV10 against CCSD(T)-corrected": {"on_each_member's_sign": {"agree": 3, "disagree": 0}, "on_each_pair's_order": {"agree": 0, "disagree": 0, "too_close_to_tell": 3}, "mean_difference": -0.0467, "mean_absolute_difference_as_percent_of_the_mean_size": 38.9, "mean_absolute_difference_in_changes_between_members_as_percent_of_their_mean_size": null}, "rev-vdW-DF2 against CCSD(T)-corrected": {"on_each_member's_sign": {"agree": 3, "disagree": 0}, "on_each_pair's_order": {"agree": 0, "disagree": 0, "too_close_to_tell": 3}, "mean_difference": -0.0167, "mean_absolute_difference_as_percent_of_the_mean_size": 13.9, "mean_absolute_difference_in_changes_between_members_as_percent_of_their_mean_size": null}, "RPBE-D3 against CCSD(T)-corrected": {"on_each_member's_sign": {"agree": 3, "disagree": 0}, "on_each_pair's_order": {"agree": 0, "disagree": 0, "too_close_to_tell": 3}, "mean_difference": -0.0567, "mean_absolute_difference_as_percent_of_the_mean_size": 47.2, "mean_absolute_difference_in_changes_between_members_as_percent_of_their_mean_size": null}, "HSE06-D3 against CCSD(T)-corrected": {"on_each_member's_sign": {"agree": 3, "disagree": 0}, "on_each_pair's_order": {"agree": 0, "disagree": 0, "too_close_to_tell": 3}, "mean_difference": -0.0467, "mean_absolute_difference_as_percent_of_the_mean_size": 38.9, "mean_absolute_difference_in_changes_between_members_as_percent_of_their_mean_size": null}, "ωB97M-V against CCSD(T)-corrected": {"on_each_member's_sign": {"agree": 3, "disagree": 0}, "on_each_pair's_order": {"agree": 0, "disagree": 0, "too_close_to_tell": 3}, "mean_difference": -0.0367, "mean_absolute_difference_as_percent_of_the_mean_size": 30.6, "mean_absolute_difference_in_changes_between_members_as_percent_of_their_mean_size": null}}}]}